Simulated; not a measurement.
{"material": "Cmcm SnSe(010) on Pnma LaYO₃(001)", "family": "junctions of semiconductors and insulators", "design": {"substrate": "LaYO3", "film": "SnSe Cmcm", "fit": 1}, "method": "One abrupt interface between two stoichiometric slabs in vacuum, at 0 K, with the film strained to the substrate. Indices are on the axes of each space group's standard setting. Each crystal was relaxed beforehand in r²SCAN+rVV10 in VASP. The learned potential PET-MAD ranked its faces and endings, and with D3 chose the arrangement, and but for magnetic metals and some other magnets set the film's thinning and inner displacements and each slab's far face, which DFT holds as they are. r²SCAN+rVV10 in our DFT code (PAW, 480 eV, dipole correction) relaxed up to 6 Å on each side of the interface, and the same atoms of each slab alone, for up to three pairs of endings. The values are those of the pair with the highest work of separation less the cost of its two cuts, which is the potential's less what the bare slabs gain in DFT. Band edges are those of the unstrained bulk crystals in HSE06, plus any spin–orbit shift from r²SCAN in VASP, lined up by the atoms' potentials in each slab's middle, and followed to the interface along any field there.", "check_against_measurements": {"summary": "The valence offsets were compared with published measurements on 103 pairs, whatever face was measured, and the conduction offsets on 40, many of them derived from measured gaps. They were 0.91 and 0.93 eV off (root mean square). Half of the valence offsets were within 0.38 eV, but 19 missed by over 1 eV, and the worst by 3.9 eV. Sorted afterwards, those with a face that is said to be made neutral by a partly filled plane, or with a warning of a field, did no better than predicting no change, and those with a gap of over 6 eV were about 1.2 eV off. The work and the dipole are unchecked. About a fifth of the library was added after this comparison: most of its magnets, ordered alloys and semimetals, every crystal of over 24 atoms, and those with Pr, Nd or a noble gas.", "properties": {"valence offset": {"bar": "missed, with a mean error in a change of 0.92 eV, against a bar of 0.35 and 1.76 for predicting no change", "least_change_taken_as_resolved": "0.95 eV"}, "conduction offset": {"bar": "missed, with a mean error in a change of 0.70 eV, against a bar of 0.35 and 1.42 for predicting no change", "least_change_taken_as_resolved": "0.95 eV"}}}, "known_limit": "Our DFT code often warns that a k-mesh, which is shifted off Γ, lacks the crystal's symmetry. For 107 bulk crystals with that warning, the HSE06 gaps were within 0.1 eV of VASP's. Its effect on the slabs is untested.", "warnings": ["Nothing tests how far the two crystals would react in time, or whether this interface could be grown. Other faces, endings or oxygen contents can give very different values."], "caution": "Some of these results are doubtful; see the notes after them.", "substrate": {"formula": "LaYO3", "space_group": "Pnma", "lattice_lengths_A": [6.075, 8.487, 5.868], "face": "(001)", "cells_in_the_ending": 1, "outer_planes_before_relaxing": "O₂, O at 0.4 Å, La₂Y₂ at 1.1 Å, O at 1.9 Å", "on_the_relaxed_bare_face": "each element's outermost atom lies at a depth of 0.0 Å for O, 0.5 Å for La and 0.8 Å for Y", "hse06_gap_eV": 6.36, "r2scan_rvv10_gap_without_spin_orbit_coupling_eV": 4.99, "spin_orbit_coupling_included": true, "bare_ionisation_energy_eV": 6.28, "bare_electron_affinity_eV": -0.07}, "film": {"formula": "SnSe", "space_group": "Cmcm", "lattice_lengths_A": [4.255, 11.738, 4.228], "face": "(010)", "cells_in_the_ending": 1, "outer_planes_before_relaxing": "SnSe, SnSe at 2.8 Å", "on_the_relaxed_bare_face": "each element's outermost atom lies at a depth of 0.0 Å for Sn and 0.4 Å for Se", "note": "The lattice lengths are the unstrained crystal's, and the bare levels the strained film's.", "hse06_gap_eV": 0.49, "r2scan_rvv10_gap_without_spin_orbit_coupling_eV": 0.32, "spin_orbit_coupling_included": true, "bare_ionisation_energy_eV": 4.36, "bare_electron_affinity_eV": 3.87}, "fit": "6 cells of SnSe(010) on 2 of LaYO₃(001), with [100] along [010], in 103.1 Å² and 236 atoms; the film is strained by −0.3% and −4.2% in the plane and +1.2% along its normal", "values": {"valence_offset_eV": 2.83, "conduction_offset_eV": -3.03, "work_of_separation_J_per_m2": 0.82, "shortest_distance_across_A": 2.17, "interface_dipole_eV": 0.92, "alignment": "straddling (type I), with the lower conduction edge in SnSe and the higher valence edge in SnSe"}, "standard_errors": {}, "definitions": {"valence_offset_eV": "The film's valence edge less the substrate's.", "conduction_offset_eV": "The film's conduction edge less the substrate's.", "work_of_separation_J_per_m2": "The energy to part the interface into two relaxed slabs, with the film still strained.", "shortest_distance_across_A": "The shortest distance between an atom of the substrate and one of the film.", "interface_dipole_eV": "How far joining raises the film's levels against the substrate's, from where a common vacuum level puts them."}, "search": ["the learned potential PET-MAD, with D3's dispersion, relaxed 32 placings, and has a work of separation of 0.85 J/m² for this one", "LaYO₃ ends, before relaxing and in one cell of its face, in O₂, O at 0.4 Å, La₂Y₂ at 1.1 Å, O at 1.9 Å", "SnSe ends, before relaxing and in one cell of its face, in SnSe, SnSe at 2.8 Å"], "other_endings": [], "bonding": "shortest distance across 2.17 Å (Sn–O, the film's atom first); contacts within 1.17 times their covalent radii and 0.7 Å of both atoms' shortest: Sn–O 3.9 per nm² at 2.17 Å, Se–La 3.9 per nm² at 3.05–3.57 Å, Se–Y 2.9 per nm² at 3.13–3.50 Å, Sn–Y 1.9 per nm² at 3.45–3.47 Å", "structure": {"cell_A": [[0.0, 8.487, 0.0], [-12.149, 0.0, 0.0], [0.0, 0.0, 56.0]], "symbols": "O O O La Y Y La O O O O O O La Y Y La O O O O O O La Y Y La O O O O O O La Y Y La O O O O O O La Y Y La O O O O O O La Y Y La O O O O O O La Y Y La O O O O O O La Y Y La O O O O O O La Y Y La O O O O O O La Y Y La O O O O O O La Y Y La O O O O O O La Y Y La O O O O O O La Y Y La O O O O O O La Y Y La O O O Sn Se Se Sn Sn Se Se Sn Sn Se Se Sn Sn Se Se Sn Sn Se Se Sn Sn Se Se Sn Sn Se Se Sn Sn Se Se Sn Sn Se Se Sn Sn Se Se Sn Sn Se Se Sn Sn Se Se Sn Sn Se Se Sn Sn Se Se Sn Sn Se Se Sn Sn Se Se Sn Sn Se Se Sn Sn Se Se Sn Sn Se Se Sn Sn Se Se Sn Sn Se Se Sn Sn Se Se Sn Sn Se Se Sn Sn Se Se Sn", "substrate_atoms": 140, "positions_from_the_learned_potential_A": [[-3.81, 4.06, 6.63], [-3.81, 0.18, 6.63], [-5.52, 6.37, 7.04], [-2.82, 2.12, 7.34], [-5.85, 8.47, 7.49], [-5.85, 4.27, 7.49], [-3.13, 6.37, 7.16], [-0.42, 2.12, 7.63], [-1.77, 4.89, 8.53], [-1.77, 7.84, 8.52], [-5.06, 4.53, 9.45], [-5.06, 8.21, 9.45], [-3.35, 2.12, 9.57], [-0.33, 6.36, 10.21], [-3.0, 8.47, 10.31], [-3.0, 4.26, 10.31], [-5.71, 2.12, 10.48], [-2.68, 6.37, 11.09], [-1.18, 3.66, 11.46], [-1.18, 0.59, 11.46], [-4.22, 3.66, 12.15], [-4.22, 0.59, 12.15], [-5.71, 6.37, 12.51], [-2.74, 2.12, 13.18], [-6.07, 0.0, 13.27], [-6.07, 4.24, 13.27], [-3.34, 6.37, 13.36], [-0.36, 2.12, 14.04], [-1.86, 4.83, 14.4], [-1.86, 7.9, 14.4], [-4.9, 4.83, 15.08], [-4.9, 7.9, 15.08], [-3.4, 2.12, 15.44], [-0.3, 6.37, 16.11], [-3.04, 0.0, 16.21], [-3.04, 4.24, 16.21], [-5.77, 2.12, 16.3], [-2.67, 6.37, 16.97], [-1.18, 3.66, 17.33], [-1.18, 0.59, 17.33], [-4.22, 3.66, 18.01], [-4.22, 0.59, 18.01], [-5.71, 6.37, 18.38], [-2.74, 2.12, 19.05], [-6.07, 0.0, 19.14], [-6.07, 4.24, 19.14], [-3.34, 6.37, 19.23], [-0.36, 2.12, 19.9], [-1.86, 4.83, 20.27], [-1.86, 7.9, 20.27], [-4.78, 4.9, 20.83], [-4.79, 7.85, 20.84], [-3.39, 2.13, 21.33], [-0.28, 6.36, 22.01], [-3.05, 0.02, 22.03], [-3.06, 4.23, 22.02], [-5.84, 2.11, 22.19], [-2.64, 6.37, 22.78], [-1.07, 3.86, 23.12], [-1.05, 0.41, 23.09], [-4.2, 3.74, 23.91], [-4.25, 0.65, 23.83], [-5.68, 6.38, 24.28], [-2.81, 2.13, 24.99], [-6.16, 0.08, 24.85], [-6.2, 4.19, 24.85], [-3.35, 6.3, 24.93], [-0.34, 2.11, 25.4], [-2.23, 4.46, 25.97], [-2.27, 8.24, 25.92], [-9.89, 4.06, 6.63], [-9.89, 0.18, 6.63], [-11.6, 6.37, 7.04], [-8.89, 2.12, 7.34], [-11.93, 8.47, 7.49], [-11.92, 4.27, 7.49], [-9.21, 6.37, 7.16], [-6.49, 2.12, 7.63], [-7.84, 4.89, 8.53], [-7.84, 7.84, 8.52], [-11.13, 4.53, 9.45], [-11.14, 8.21, 9.45], [-9.43, 2.12, 9.57], [-6.4, 6.36, 10.21], [-9.08, 8.47, 10.31], [-9.08, 4.26, 10.31], [-11.79, 2.12, 10.48], [-8.76, 6.37, 11.09], [-7.25, 3.66, 11.46], [-7.25, 0.59, 11.46], [-10.29, 3.66, 12.15], [-10.29, 0.59, 12.15], [-11.79, 6.37, 12.51], [-8.81, 2.12, 13.18], [0.0, 0.0, 13.27], [0.0, 4.24, 13.27], [-9.41, 6.37, 13.36], [-6.44, 2.12, 14.04], [-7.93, 4.83, 14.4], [-7.93, 7.9, 14.4], [-10.97, 4.83, 15.08], [-10.97, 7.9, 15.08], [-9.48, 2.12, 15.44], [-6.38, 6.37, 16.11], [-9.11, 0.0, 16.21], [-9.11, 4.24, 16.21], [-11.85, 2.12, 16.3], [-8.75, 6.37, 16.97], [-7.25, 3.66, 17.33], [-7.25, 0.59, 17.33], [-10.29, 3.66, 18.01], [-10.29, 0.59, 18.01], [-11.79, 6.37, 18.38], [-8.81, 2.12, 19.05], [0.0, 0.0, 19.14], [0.0, 4.24, 19.14], [-9.41, 6.37, 19.23], [-6.44, 2.12, 19.9], [-7.93, 4.83, 20.27], [-7.93, 7.9, 20.27], [-10.96, 4.81, 20.98], [-10.95, 7.88, 20.96], [-9.46, 2.11, 21.42], [-6.37, 6.37, 21.93], [-9.1, 8.48, 22.13], [-9.08, 4.24, 22.14], [-11.85, 2.15, 22.19], [-8.87, 6.36, 22.93], [-6.96, 4.14, 22.82], [-6.98, 0.12, 22.83], [-10.29, 3.7, 24.03], [-10.23, 0.41, 24.11], [-11.76, 6.35, 24.59], [-9.16, 2.11, 25.39], [-0.17, 8.48, 25.03], [-0.13, 4.22, 25.04], [-9.35, 6.43, 25.12], [-7.06, 2.13, 24.59], [-8.11, 4.52, 26.01], [-8.07, 8.24, 26.04], [-1.18, 8.12, 49.37], [-3.2, 1.75, 49.06], [-1.17, 8.12, 46.65], [-3.22, 1.74, 46.34], [-1.18, 1.77, 43.4], [-3.2, 8.13, 43.1], [-1.18, 1.76, 40.68], [-3.2, 8.13, 40.37], [-1.18, 8.13, 37.47], [-3.2, 1.77, 37.16], [-1.18, 8.13, 34.74], [-3.2, 1.77, 34.43], [-1.28, 2.3, 31.49], [-3.27, 4.16, 31.33], [-1.13, 2.08, 28.68], [-3.1, 8.41, 27.94], [-1.18, 3.87, 49.37], [-3.2, 5.99, 49.06], [-1.17, 3.88, 46.65], [-3.22, 5.99, 46.34], [-1.18, 6.01, 43.4], [-3.2, 3.89, 43.1], [-1.18, 6.01, 40.68], [-3.2, 3.89, 40.37], [-1.18, 3.89, 37.47], [-3.2, 6.01, 37.16], [-1.18, 3.89, 34.74], [-3.2, 6.01, 34.43], [-1.27, 6.52, 31.38], [-3.23, 8.46, 31.24], [-1.11, 6.28, 28.64], [-3.04, 4.33, 28.0], [-5.22, 8.12, 49.37], [-7.25, 1.75, 49.06], [-5.22, 8.12, 46.65], [-7.27, 1.74, 46.34], [-5.23, 1.77, 43.4], [-7.25, 8.13, 43.1], [-5.23, 1.76, 40.68], [-7.25, 8.13, 40.37], [-5.23, 8.13, 37.47], [-7.25, 1.77, 37.16], [-5.23, 8.13, 34.74], [-7.25, 1.77, 34.43], [-5.19, 2.45, 30.45], [-7.13, 4.18, 31.32], [-5.02, 2.01, 27.02], [-7.31, 8.36, 28.09], [-5.22, 3.87, 49.37], [-7.25, 5.99, 49.06], [-5.22, 3.88, 46.65], [-7.27, 5.99, 46.34], [-5.23, 6.01, 43.4], [-7.25, 3.89, 43.1], [-5.23, 6.01, 40.68], [-7.25, 3.89, 40.37], [-5.23, 3.89, 37.47], [-7.25, 6.01, 37.16], [-5.23, 3.89, 34.74], [-7.25, 6.01, 34.43], [-5.19, 6.78, 31.96], [-7.18, 8.47, 31.29], [-5.13, 6.29, 27.49], [-7.36, 4.39, 28.04], [-9.27, 8.12, 49.37], [-11.3, 1.75, 49.06], [-9.27, 8.12, 46.65], [-11.32, 1.74, 46.34], [-9.28, 1.77, 43.4], [-11.3, 8.13, 43.1], [-9.28, 1.76, 40.68], [-11.3, 8.13, 40.37], [-9.28, 8.13, 37.47], [-11.3, 1.77, 37.16], [-9.28, 8.13, 34.74], [-11.3, 1.77, 34.43], [-9.1, 2.35, 31.53], [-11.24, 4.17, 31.0], [-9.22, 2.05, 28.58], [-11.31, 0.15, 28.37], [-9.27, 3.87, 49.37], [-11.3, 5.99, 49.06], [-9.27, 3.88, 46.65], [-11.32, 5.99, 46.34], [-9.28, 6.01, 43.4], [-11.3, 3.89, 43.1], [-9.28, 6.01, 40.68], [-11.3, 3.89, 40.37], [-9.28, 3.89, 37.47], [-11.3, 6.01, 37.16], [-9.28, 3.89, 34.74], [-11.3, 6.01, 34.43], [-9.15, 6.55, 31.45], [-11.25, 8.38, 30.98], [-9.21, 6.32, 28.64], [-11.36, 4.16, 28.38]], "relaxed_positions_A": [[-3.81, 4.06, 6.63], [-3.81, 0.18, 6.63], [-5.52, 6.37, 7.04], [-2.82, 2.12, 7.34], [-5.85, 8.47, 7.49], [-5.85, 4.27, 7.49], [-3.13, 6.37, 7.16], [-0.42, 2.12, 7.63], [-1.77, 4.89, 8.53], [-1.77, 7.84, 8.52], [-5.06, 4.53, 9.45], [-5.06, 8.21, 9.45], [-3.35, 2.12, 9.57], [-0.33, 6.36, 10.21], [-3.0, 8.47, 10.31], [-3.0, 4.26, 10.31], [-5.71, 2.12, 10.48], [-2.68, 6.37, 11.09], [-1.18, 3.66, 11.46], [-1.18, 0.59, 11.46], [-4.22, 3.66, 12.15], [-4.22, 0.59, 12.15], [-5.71, 6.37, 12.51], [-2.74, 2.12, 13.18], [-6.07, 0.0, 13.27], [-6.07, 4.24, 13.27], [-3.34, 6.37, 13.36], [-0.36, 2.12, 14.04], [-1.86, 4.83, 14.4], [-1.86, 7.9, 14.4], [-4.9, 4.83, 15.08], [-4.9, 7.9, 15.08], [-3.4, 2.12, 15.44], [-0.3, 6.37, 16.11], [-3.04, 0.0, 16.21], [-3.04, 4.24, 16.21], [-5.77, 2.12, 16.3], [-2.67, 6.37, 16.97], [-1.18, 3.66, 17.33], [-1.18, 0.59, 17.33], [-4.22, 3.66, 18.01], [-4.22, 0.59, 18.01], [-5.71, 6.37, 18.38], [-2.74, 2.12, 19.05], [-6.07, 0.0, 19.14], [-6.07, 4.24, 19.14], [-3.34, 6.37, 19.23], [-0.36, 2.12, 19.9], [-1.86, 4.83, 20.27], [-1.86, 7.9, 20.27], [-4.79, 4.88, 20.84], [-4.79, 7.86, 20.84], [-3.39, 2.13, 21.34], [-0.26, 6.37, 22.02], [-3.05, 0.01, 22.02], [-3.05, 4.24, 22.02], [-5.84, 2.12, 22.19], [-2.63, 6.37, 22.78], [-1.1, 3.81, 23.14], [-1.08, 0.43, 23.12], [-4.2, 3.74, 23.91], [-4.25, 0.63, 23.83], [-5.68, 6.38, 24.27], [-2.78, 2.13, 24.94], [-6.16, 0.07, 24.85], [-6.19, 4.19, 24.85], [-3.35, 6.31, 24.92], [-0.31, 2.1, 25.4], [-2.22, 4.45, 26.0], [-2.27, 8.25, 25.95], [-9.89, 4.06, 6.63], [-9.89, 0.18, 6.63], [-11.6, 6.37, 7.04], [-8.89, 2.12, 7.34], [-11.93, 8.47, 7.49], [-11.92, 4.27, 7.49], [-9.21, 6.37, 7.16], [-6.49, 2.12, 7.63], [-7.84, 4.89, 8.53], [-7.84, 7.84, 8.52], [-11.13, 4.53, 9.45], [-11.14, 8.21, 9.45], [-9.43, 2.12, 9.57], [-6.4, 6.36, 10.21], [-9.08, 8.47, 10.31], [-9.08, 4.26, 10.31], [-11.79, 2.12, 10.48], [-8.76, 6.37, 11.09], [-7.25, 3.66, 11.46], [-7.25, 0.59, 11.46], [-10.29, 3.66, 12.15], [-10.29, 0.59, 12.15], [-11.79, 6.37, 12.51], [-8.81, 2.12, 13.18], [0.0, 0.0, 13.27], [0.0, 4.24, 13.27], [-9.41, 6.37, 13.36], [-6.44, 2.12, 14.04], [-7.93, 4.83, 14.4], [-7.93, 7.9, 14.4], [-10.97, 4.83, 15.08], [-10.97, 7.9, 15.08], [-9.48, 2.12, 15.44], [-6.38, 6.37, 16.11], [-9.11, 0.0, 16.21], [-9.11, 4.24, 16.21], [-11.85, 2.12, 16.3], [-8.75, 6.37, 16.97], [-7.25, 3.66, 17.33], [-7.25, 0.59, 17.33], [-10.29, 3.66, 18.01], [-10.29, 0.59, 18.01], [-11.79, 6.37, 18.38], [-8.81, 2.12, 19.05], [0.0, 0.0, 19.14], [0.0, 4.24, 19.14], [-9.41, 6.37, 19.23], [-6.44, 2.12, 19.9], [-7.93, 4.83, 20.27], [-7.93, 7.9, 20.27], [-10.96, 4.81, 20.98], [-10.95, 7.91, 20.97], [-9.44, 2.12, 21.42], [-6.38, 6.37, 21.93], [-9.09, 8.49, 22.13], [-9.08, 4.24, 22.14], [-11.85, 2.13, 22.2], [-8.88, 6.36, 22.93], [-6.97, 4.13, 22.83], [-6.98, 0.13, 22.84], [-10.28, 3.73, 24.03], [-10.25, 0.42, 24.09], [-11.77, 6.35, 24.57], [-9.15, 2.11, 25.39], [-0.16, 8.48, 25.04], [-0.13, 4.22, 25.04], [-9.35, 6.41, 25.12], [-7.05, 2.13, 24.6], [-8.1, 4.52, 26.04], [-8.06, 8.23, 26.06], [-1.13, 8.14, 49.39], [-3.15, 1.77, 49.08], [-1.13, 8.14, 46.67], [-3.18, 1.76, 46.36], [-1.13, 1.79, 43.42], [-3.16, 8.15, 43.11], [-1.13, 1.79, 40.7], [-3.16, 8.15, 40.39], [-1.13, 8.15, 37.49], [-3.16, 1.79, 37.18], [-1.13, 8.15, 34.76], [-3.16, 1.79, 34.45], [-1.23, 2.31, 31.5], [-3.26, 4.1, 31.41], [-1.11, 2.07, 28.69], [-3.1, 8.44, 27.94], [-1.13, 3.89, 49.39], [-3.15, 6.02, 49.08], [-1.13, 3.9, 46.67], [-3.18, 6.01, 46.36], [-1.13, 6.03, 43.42], [-3.16, 3.91, 43.11], [-1.13, 6.03, 40.7], [-3.16, 3.91, 40.39], [-1.13, 3.91, 37.49], [-3.16, 6.03, 37.18], [-1.13, 3.91, 34.76], [-3.16, 6.03, 34.45], [-1.23, 6.54, 31.43], [-3.21, 8.5, 31.29], [-1.14, 6.28, 28.68], [-3.05, 4.32, 28.0], [-5.18, 8.14, 49.39], [-7.2, 1.77, 49.08], [-5.18, 8.14, 46.67], [-7.23, 1.76, 46.36], [-5.18, 1.79, 43.42], [-7.21, 8.15, 43.11], [-5.18, 1.79, 40.7], [-7.21, 8.15, 40.39], [-5.18, 8.15, 37.49], [-7.21, 1.79, 37.18], [-5.18, 8.15, 34.76], [-7.21, 1.79, 34.45], [-5.16, 2.45, 30.44], [-7.09, 4.13, 31.39], [-5.0, 1.99, 27.03], [-7.3, 8.37, 28.09], [-5.18, 3.89, 49.39], [-7.2, 6.02, 49.08], [-5.18, 3.9, 46.67], [-7.23, 6.01, 46.36], [-5.18, 6.03, 43.42], [-7.21, 3.91, 43.11], [-5.18, 6.03, 40.7], [-7.21, 3.91, 40.39], [-5.18, 3.91, 37.49], [-7.21, 6.03, 37.18], [-5.18, 3.91, 34.76], [-7.21, 6.03, 34.45], [-5.16, 6.83, 31.97], [-7.14, 8.5, 31.34], [-5.13, 6.26, 27.46], [-7.34, 4.37, 28.06], [-9.23, 8.14, 49.39], [-11.25, 1.77, 49.08], [-9.23, 8.14, 46.67], [-11.28, 1.76, 46.36], [-9.23, 1.79, 43.42], [-11.26, 8.15, 43.11], [-9.23, 1.79, 40.7], [-11.26, 8.15, 40.39], [-9.23, 8.15, 37.49], [-11.26, 1.79, 37.18], [-9.23, 8.15, 34.76], [-11.26, 1.79, 34.45], [-9.09, 2.34, 31.51], [-11.21, 4.19, 30.98], [-9.2, 2.03, 28.59], [-11.3, 0.15, 28.35], [-9.23, 3.89, 49.39], [-11.25, 6.02, 49.08], [-9.23, 3.9, 46.67], [-11.28, 6.01, 46.36], [-9.23, 6.03, 43.42], [-11.26, 3.91, 43.11], [-9.23, 6.03, 40.7], [-11.26, 3.91, 40.39], [-9.23, 3.91, 37.49], [-11.26, 6.03, 37.18], [-9.23, 3.91, 34.76], [-11.26, 6.03, 34.45], [-9.12, 6.54, 31.49], [-11.23, 8.37, 30.97], [-9.17, 6.31, 28.69], [-11.36, 4.23, 28.36]], "largest_force_eV_per_A": 0.014}, "notes_on_the_results": {"warnings": ["The joined cell has rearranged, moving an atom of O in LaYO₃ by 1.3 Å and an atom of Se in SnSe by 1.8 Å, and another search could end elsewhere."]}, "run_times": ["structure search with the learned potential PET-MAD and D3 (236 atoms): 353 s on 16 vCPUs (Intel Xeon).", "r²SCAN+rVV10 potentials and edges of a bulk crystal in our DFT code, 2 runs (4 to 20 atoms): 6 to 8 s each on 16 vCPUs (AMD EPYC).", "HSE06 band edges of a bulk crystal in our DFT code (20 atoms): 29 s on 60 vCPUs (AMD EPYC).", "HSE06 band edges of a bulk crystal in our DFT code (4 atoms): 9 s on 16 vCPUs (AMD EPYC).", "r²SCAN+rVV10 relaxation of a slab in our DFT code, 3 runs (96 to 236 atoms): 152 to 1,715 s each on 16 vCPUs (Intel Xeon).", "r²SCAN+rVV10 single point of a slab in our DFT code (236 atoms): 1,121 s on 60 vCPUs (Intel Xeon).", "r²SCAN+rVV10 single point of a slab in our DFT code, 2 runs (96 to 140 atoms): 153 to 201 s each on 16 vCPUs (Intel Xeon)."]}